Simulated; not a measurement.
{"formula": "Cs4Mg3CdF12", "space_group": "R-3m", "property": "elastic stiffness", "method": {"name": "r²SCAN, from the stresses under strains of about 1% with the atoms relaxed, at 0 K", "program": "dft", "known_error": "In our tests of r²SCAN on semiconductors and insulators without moments, the bulk modulus was typically 6% from the measured one (167 crystals), and the shear modulus 4%, mostly too high (57)."}, "notes": ["The constants are the independent ones, in Voigt's notation, with x along a and y in the plane of a and b.", "The first three moduli are a polycrystal's, as Hill's means of Reuss's and Voigt's bounds, and they give the sound speeds and the Debye temperature. The hydrostatic bulk modulus is a single crystal's, in the limit of zero pressure. The minimum conductivity is Cahill's estimate of what vibrations alone would carry in the same solid fully disordered, at high temperature, and isn't the crystal's.", "An elastically stable crystal can still have unstable vibrations.", "The remaining notes are on the crystal's structure and ground state.", "The gap of a halide in r²SCAN is typically 25 to 35% too narrow, by our tests."], "structure": {"cell": {"a": 6.219, "c": 29.794}, "sites": [["Cs", "6c", 0, 0, 0.2158], ["Cs", "6c", 0, 0, 0.3695], ["Mg", "3a", 0, 0, 0], ["Mg", "6c", 0, 0, 0.091], ["Cd", "3b", 0, 0, 0.5], ["F", "18h", 0.1384, 0.8616, 0.9563], ["F", "18h", 0.158, 0.842, 0.125]], "relaxed_in": "r²SCAN", "starting_structure": "a guess, made by putting other elements into another crystal's structure, and relaxing or resizing it with learned potentials"}, "values": {"bulk_modulus_GPa": 53.1, "shear_modulus_GPa": 25.6, "young_modulus_GPa": 66.1, "poisson_ratio": 0.29, "elastically_stable": true, "elastic_constants_GPa": {"C11": 84.1, "C12": 35.0, "C13": 33.8, "C33": 107, "C44": 23.4, "C14": -0.4}, "density_g_per_cm3": 4.72, "hydrostatic_bulk_modulus_GPa": 52.9, "bulk_modulus_bounds_GPa": [52.9, 53.4], "shear_modulus_bounds_GPa": [25.3, 25.8], "universal_anisotropy_index": 0.1, "bulk_over_shear_modulus": 2.08, "young_moduli_along_x_y_z_GPa": [65.4, 65.4, 88.2], "linear_compressibilities_along_x_y_z_per_TPa": [7.01, 7.01, 4.9], "longitudinal_sound_speed_km_per_s": 4.3, "transverse_sound_speed_km_per_s": 2.33, "mean_sound_speed_km_per_s": 2.6, "debye_temperature_K": 303, "minimum_lattice_thermal_conductivity_W_per_m_K": 0.76}, "ground_state": {"method": "r²SCAN", "program": "dft", "energy_above_hull_meV_per_atom": 0, "magnetic_order": "none"}, "run_times": {"this_property": ["r²SCAN relaxation in a fixed cell for the elastic constants, 5 runs (20 atoms, 64 k-points): from 7 s to 47 s (both of those: 4 steps) on 16 vCPUs, summing to 92 s."]}}